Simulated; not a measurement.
{"material": "Fm-3m NdTe(100) on Pbcn AlTaO₄(001)", "family": "metals on semiconductors and insulators", "design": {"substrate": "AlTaO4", "film": "NdTe", "fit": 1}, "method": "One abrupt interface between two stoichiometric slabs in vacuum, at 0 K, with the film strained to the substrate. Indices are on the axes of each space group's standard setting. Each crystal was relaxed beforehand in r²SCAN+rVV10 in VASP. The learned potential PET-MAD ranked its faces and endings, and with D3 chose the arrangement, and but for magnetic metals and some other magnets set the film's thinning and inner displacements and each slab's far face, which DFT holds as they are. r²SCAN+rVV10 in our DFT code (PAW, 480 eV, dipole correction) relaxed up to 6 Å on each side of the interface, and the same atoms of each slab alone, for up to three pairs of endings. The values are those of the pair with the highest work of separation less the cost of its two cuts, which is the potential's less what the bare slabs gain in DFT. Band edges are those of the unstrained bulk crystals in HSE06, plus any spin–orbit shift from r²SCAN in VASP, lined up by the atoms' potentials in each slab's middle, and followed to the interface along any field there.", "check_against_measurements": {"summary": "The barriers were compared with published measurements on 249 pairs, whatever face was measured and with a pair's two barriers related by its measured gap, and were 0.45 eV off for electrons and 0.53 for holes (root mean square), with the largest misses on wide gaps. Their differences between two substrates under one metal beat predicting none, though for electrons only narrowly without the gaps of over 5 eV, but those between two metals on one substrate didn't: they were 0.44 eV off against 0.38, though 70% of those measured at 0.2 eV or more had the right sign. The works were compared with those of 62 pairs, mostly from liquid drops on ceramics or glass and then raised by 28% (the median by which the solid metals' calculated surface energies exceed their liquids' measured surface tensions), and were 0.76 J/m² too high on average, most of all on nitrides, SiC and diamond, and their differences were worse than predicting none (1.04 against 0.54 J/m²). The dipole is unchecked. Where two metals' barriers were calculated to differ by 0.65 eV or more, the measured difference was typically a third of that, so a ranking of metals is the calculation's, and may not hold in real contacts. The 25 electron barriers that were calculated at 0.6 eV or less, with 1.5 eV or more for holes, were 0.5 eV too low on average. About a fifth of the library was added after this comparison: most of its magnets, ordered alloys and semimetals, every crystal of over 24 atoms, and those with Pr, Nd or a noble gas. Eleven electron barriers with those metals, seven of them Cr's, were then 0.77 eV off, or 0.43 without Cr on BN, which was 2.2 eV too low. Three more were stopped unfinished.", "properties": {"electron barrier": {"bar": "missed, with an error in a change of substrate of 0.63 eV, against a bar of 0.40 and 1.31 for predicting no change", "least_change_taken_as_resolved": "0.65 eV"}, "hole barrier": {"bar": "missed, with an error in a change of substrate of 0.80 eV, against a bar of 0.40 and 1.71 for predicting no change", "least_change_taken_as_resolved": "0.8 eV"}}, "failed": {"a barrier's change between two metals on one substrate": "an error of 0.44 eV, against a bar of 0.40 and 0.38 for predicting no change", "work of separation": "an error in a change of 1.04 J/m², against a bar of 0.45 and 0.54 for predicting no change"}}, "known_limit": "Against measurements of liquid metals on crystals with a gap, this method's works of separation did worse than predicting no change. They are those of ideal, clean faces, and can be many times the measured ones, above all on diamond, SiC and nitrides.", "warnings": ["The 4f electrons of Nd are held in the core, as for a trivalent atom, by pslibrary's PAW files with an added f projector that was set by agreement with VASP.", "Nothing tests how far the two crystals would react in time, or whether this interface could be grown. Other faces, endings or oxygen contents can give very different values."], "caution": "Some of these results are doubtful; see the notes after them.", "substrate": {"formula": "AlTaO4", "space_group": "Pbcn", "lattice_lengths_A": [4.462, 11.259, 4.749], "face": "(001)", "cells_in_the_ending": 1, "outer_planes_before_relaxing": "O₄, Al₂Ta₂ at 0.8 Å, O₄ at 1.6 Å, O₄ at 2.4 Å", "on_the_relaxed_bare_face": "each element's outermost atom lies at a depth of 0.0 Å for O, 0.9 Å for Al and 1.0 Å for Ta", "hse06_gap_eV": 4.98, "r2scan_rvv10_gap_without_spin_orbit_coupling_eV": 3.94, "spin_orbit_coupling_included": true, "bare_ionisation_energy_eV": 8.98, "bare_electron_affinity_eV": 3.99}, "film": {"formula": "NdTe", "space_group": "Fm-3m", "lattice_lengths_A": [6.339, 6.339, 6.339], "face": "(100)", "cells_in_the_ending": 1, "outer_planes_before_relaxing": "NdTe, NdTe at 3.2 Å", "on_the_relaxed_bare_face": "each element's outermost atom lies at a depth of 0.0 Å for Te and 0.5 Å for Nd", "note": "The lattice lengths are the unstrained crystal's, and the bare levels the strained film's.", "bare_work_function_eV": 3.09}, "fit": "5 cells of NdTe(100) on 2 of AlTaO₄(001), with [011] along [100], in 100.5 Å² and 232 atoms; the film is strained by +0.5% and −0.4% in the plane and +0.2% along its normal", "values": {"electron_barrier_eV": 0.23, "hole_barrier_eV": 4.75, "work_of_separation_J_per_m2": 1.02, "shortest_distance_across_A": 2.34, "interface_dipole_eV": -1.14}, "standard_errors": {"electron_barrier_eV": 0.2, "hole_barrier_eV": 0.2, "interface_dipole_eV": 0.2}, "definitions": {"electron_barrier_eV": "The substrate's conduction edge less the Fermi level.", "hole_barrier_eV": "The Fermi level less the substrate's valence edge.", "work_of_separation_J_per_m2": "The energy to part the interface into two relaxed slabs, with the film still strained.", "shortest_distance_across_A": "The shortest distance between an atom of the substrate and one of the film.", "interface_dipole_eV": "How far joining raises the film's levels against the substrate's, from where a common vacuum level puts them.", "standard_errors": "Rough allowances for tied endings, a field in a slab, charge in r²SCAN's bands or a semimetal's gap on the k-mesh. They aren't statistical, and leave out the method's own error."}, "search": ["the learned potential PET-MAD, with D3's dispersion, relaxed 32 placings, and has a work of separation of 1.39 J/m² for this one", "AlTaO₄ ends, before relaxing and in one cell of its face, in O₄, Al₂Ta₂ at 0.8 Å, O₄ at 1.6 Å, O₄ at 2.4 Å", "NdTe ends, before relaxing and in one cell of its face, in NdTe, NdTe at 3.2 Å", "the potential has no spin, and was given La in place of Nd"], "other_endings": [], "bonding": "shortest distance across 2.34 Å (Nd–O, the film's atom first); contacts within 1.17 times their covalent radii and 0.7 Å of both atoms' shortest: Nd–O 8.0 per nm² at 2.34–2.91 Å, Te–Ta 1.0 per nm² at 3.36 Å", "structure": {"cell_A": [[4.462, 0.0, 0.0], [0.0, 22.518, 0.0], [0.0, 0.0, 44.8]], "symbols": "O O O O Al Al Ta Ta O O O O O O O O Al Al Ta Ta O O O O O O O O Al Al Ta Ta O O O O O O O O Al Al Ta Ta O O O O O O O O Al Al Ta Ta O O O O O O O O Al Al Ta Ta O O O O O O O O Al Al Ta Ta O O O O O O O O Al Al Ta Ta O O O O O O O O Al Al Ta Ta O O O O O O O O Al Al Ta Ta O O O O O O O O Al Al Ta Ta O O O O O O O O Al Al Ta Ta O O O O O O O O Al Al Ta Ta O O O O O O O O Al Al Ta Ta O O O O O O O O Al Al Ta Ta O O O O O O O O Al Al Ta Ta O O O O Nd Te Nd Te Nd Te Nd Te Nd Te Nd Te Nd Te Nd Te Nd Te Nd Te Nd Te Nd Te Nd Te Nd Te Nd Te Nd Te Nd Te Nd Te Nd Te Nd Te", "substrate_atoms": 192, "positions_from_the_learned_potential_A": [[1.12, 0.55, 7.12], [1.11, 6.17, 7.12], [1.74, 3.4, 6.98], [0.49, 9.03, 6.98], [0.09, 10.5, 7.93], [2.15, 4.87, 7.93], [0.17, 7.49, 8.0], [2.06, 1.86, 8.0], [3.33, 9.18, 8.77], [3.37, 3.55, 8.77], [3.2, 6.27, 8.61], [3.49, 0.64, 8.61], [1.21, 4.95, 9.51], [1.02, 10.58, 9.51], [1.02, 2.08, 9.54], [1.21, 7.71, 9.54], [4.44, 0.71, 10.29], [2.25, 6.34, 10.29], [4.42, 3.76, 10.34], [2.28, 9.39, 10.34], [3.24, 7.72, 11.1], [3.46, 2.09, 11.1], [3.42, 10.65, 11.15], [3.28, 5.02, 11.15], [1.04, 0.65, 11.87], [1.19, 6.28, 11.87], [1.25, 3.51, 11.9], [0.98, 9.14, 11.9], [0.0, 10.53, 12.7], [2.23, 4.9, 12.7], [0.0, 7.52, 12.7], [2.23, 1.89, 12.7], [3.45, 9.15, 13.5], [3.24, 3.52, 13.5], [3.27, 6.27, 13.53], [3.42, 0.64, 13.53], [1.19, 4.99, 14.25], [1.04, 10.62, 14.25], [1.01, 2.11, 14.28], [1.22, 7.74, 14.28], [0.0, 0.73, 15.08], [2.23, 6.36, 15.08], [0.0, 3.74, 15.08], [2.23, 9.36, 15.08], [3.24, 7.74, 15.88], [3.45, 2.11, 15.88], [3.42, 10.62, 15.9], [3.27, 4.99, 15.9], [1.04, 0.64, 16.63], [1.19, 6.27, 16.63], [1.22, 3.52, 16.65], [1.01, 9.15, 16.65], [0.0, 10.53, 17.45], [2.23, 4.9, 17.45], [0.0, 7.52, 17.45], [2.23, 1.89, 17.45], [3.45, 9.15, 18.25], [3.24, 3.52, 18.25], [3.27, 6.27, 18.28], [3.42, 0.64, 18.28], [1.19, 4.99, 19.0], [1.04, 10.62, 19.0], [1.01, 2.11, 19.03], [1.22, 7.74, 19.03], [0.0, 0.73, 19.83], [2.23, 6.36, 19.83], [0.0, 3.74, 19.83], [2.23, 9.36, 19.83], [3.23, 7.74, 20.7], [3.46, 2.1, 20.71], [3.42, 10.61, 20.69], [3.27, 4.98, 20.69], [1.03, 0.63, 21.42], [1.2, 6.26, 21.42], [1.21, 3.53, 21.5], [1.01, 9.16, 21.5], [4.44, 10.54, 22.22], [2.23, 4.92, 22.21], [0.05, 7.53, 22.17], [2.17, 1.9, 22.19], [3.41, 9.19, 23.08], [3.26, 3.56, 23.05], [3.29, 6.28, 23.02], [3.37, 0.65, 23.09], [1.27, 4.98, 23.9], [0.97, 10.61, 23.91], [1.06, 2.1, 23.89], [1.14, 7.73, 23.89], [4.33, 0.75, 24.64], [2.32, 6.37, 24.52], [4.35, 3.77, 24.53], [2.31, 9.37, 24.58], [2.94, 7.75, 25.53], [3.78, 2.21, 25.62], [3.34, 10.75, 25.44], [3.4, 5.13, 25.44], [1.12, 11.8, 7.12], [1.11, 17.43, 7.12], [1.74, 14.65, 6.98], [0.49, 20.28, 6.98], [0.09, 21.76, 7.93], [2.15, 16.13, 7.93], [0.17, 18.74, 8.0], [2.06, 13.11, 8.0], [3.33, 20.44, 8.77], [3.37, 14.81, 8.77], [3.2, 17.53, 8.61], [3.49, 11.9, 8.61], [1.21, 16.21, 9.51], [1.02, 21.84, 9.51], [1.02, 13.34, 9.54], [1.21, 18.97, 9.54], [4.44, 11.97, 10.29], [2.25, 17.6, 10.29], [4.42, 15.02, 10.34], [2.28, 20.64, 10.34], [3.24, 18.98, 11.1], [3.46, 13.35, 11.1], [3.42, 21.91, 11.15], [3.28, 16.28, 11.15], [1.04, 11.91, 11.87], [1.19, 17.54, 11.87], [1.25, 14.77, 11.9], [0.98, 20.4, 11.9], [0.0, 21.79, 12.7], [2.23, 16.16, 12.7], [0.0, 18.78, 12.7], [2.23, 13.15, 12.7], [3.45, 20.41, 13.5], [3.24, 14.78, 13.5], [3.27, 17.53, 13.53], [3.42, 11.9, 13.53], [1.19, 16.25, 14.25], [1.04, 21.88, 14.25], [1.01, 13.37, 14.28], [1.22, 19.0, 14.28], [0.0, 11.99, 15.08], [2.23, 17.62, 15.08], [0.0, 14.99, 15.08], [2.23, 20.62, 15.08], [3.24, 19.0, 15.88], [3.45, 13.37, 15.88], [3.42, 21.88, 15.9], [3.27, 16.25, 15.9], [1.04, 11.9, 16.63], [1.19, 17.53, 16.63], [1.22, 14.78, 16.65], [1.01, 20.41, 16.65], [0.0, 21.79, 17.45], [2.23, 16.16, 17.45], [0.0, 18.78, 17.45], [2.23, 13.15, 17.45], [3.45, 20.41, 18.25], [3.24, 14.78, 18.25], [3.27, 17.53, 18.28], [3.42, 11.9, 18.28], [1.19, 16.25, 19.0], [1.04, 21.88, 19.0], [1.01, 13.37, 19.03], [1.22, 19.0, 19.03], [0.0, 11.99, 19.83], [2.23, 17.62, 19.83], [0.0, 14.99, 19.83], [2.23, 20.62, 19.83], [3.25, 18.98, 20.68], [3.47, 13.37, 20.69], [3.42, 21.88, 20.69], [3.29, 16.24, 20.72], [1.03, 11.88, 21.42], [1.23, 17.5, 21.43], [1.23, 14.81, 21.51], [1.05, 20.42, 21.52], [4.46, 21.84, 22.21], [2.26, 16.19, 22.27], [0.05, 18.77, 22.15], [2.17, 13.16, 22.15], [3.46, 20.44, 22.93], [3.29, 14.82, 23.07], [3.31, 17.56, 23.1], [3.4, 11.92, 23.0], [1.29, 16.24, 24.0], [0.93, 21.9, 23.92], [1.1, 13.36, 23.85], [1.15, 18.98, 23.88], [4.39, 12.02, 24.48], [2.36, 17.65, 24.66], [4.37, 14.96, 24.56], [2.29, 20.62, 24.34], [2.94, 19.18, 25.51], [3.78, 13.37, 25.53], [3.3, 21.84, 25.45], [3.4, 16.31, 25.57], [1.16, 18.47, 37.37], [3.39, 20.72, 37.82], [3.39, 20.72, 34.46], [1.16, 18.46, 34.27], [1.15, 18.34, 31.19], [3.38, 20.62, 30.99], [3.41, 20.54, 27.57], [1.13, 18.33, 27.95], [1.16, 13.96, 37.37], [3.39, 16.22, 37.82], [3.39, 16.21, 34.46], [1.16, 13.96, 34.27], [1.15, 13.89, 31.17], [3.39, 16.12, 31.24], [3.38, 16.16, 28.08], [1.18, 13.98, 27.91], [1.16, 9.46, 37.37], [3.39, 11.71, 37.82], [3.39, 11.71, 34.46], [1.16, 9.46, 34.27], [1.16, 9.36, 31.16], [3.39, 11.62, 30.98], [3.36, 11.79, 27.62], [1.13, 9.39, 27.7], [1.16, 4.96, 37.37], [3.39, 7.21, 37.82], [3.39, 7.21, 34.46], [1.16, 4.95, 34.27], [1.15, 4.83, 31.16], [3.39, 7.11, 30.99], [3.43, 6.97, 27.68], [1.19, 4.74, 27.84], [1.16, 0.45, 37.37], [3.39, 2.7, 37.82], [3.39, 2.7, 34.46], [1.16, 0.45, 34.27], [1.15, 0.37, 31.17], [3.38, 2.6, 31.19], [3.41, 2.49, 28.01], [1.18, 0.26, 27.87]], "relaxed_positions_A": [[1.12, 0.55, 7.12], [1.11, 6.17, 7.12], [1.74, 3.4, 6.98], [0.49, 9.03, 6.98], [0.09, 10.5, 7.93], [2.15, 4.87, 7.93], [0.17, 7.49, 8.0], [2.06, 1.86, 8.0], [3.33, 9.18, 8.77], [3.37, 3.55, 8.77], [3.2, 6.27, 8.61], [3.49, 0.64, 8.61], [1.21, 4.95, 9.51], [1.02, 10.58, 9.51], [1.02, 2.08, 9.54], [1.21, 7.71, 9.54], [4.44, 0.71, 10.29], [2.25, 6.34, 10.29], [4.42, 3.76, 10.34], [2.28, 9.39, 10.34], [3.24, 7.72, 11.1], [3.46, 2.09, 11.1], [3.42, 10.65, 11.15], [3.28, 5.02, 11.15], [1.04, 0.65, 11.87], [1.19, 6.28, 11.87], [1.25, 3.51, 11.9], [0.98, 9.14, 11.9], [0.0, 10.53, 12.7], [2.23, 4.9, 12.7], [0.0, 7.52, 12.7], [2.23, 1.89, 12.7], [3.45, 9.15, 13.5], [3.24, 3.52, 13.5], [3.27, 6.27, 13.53], [3.42, 0.64, 13.53], [1.19, 4.99, 14.25], [1.04, 10.62, 14.25], [1.01, 2.11, 14.28], [1.22, 7.74, 14.28], [0.0, 0.73, 15.08], [2.23, 6.36, 15.08], [0.0, 3.74, 15.08], [2.23, 9.36, 15.08], [3.24, 7.74, 15.88], [3.45, 2.11, 15.88], [3.42, 10.62, 15.9], [3.27, 4.99, 15.9], [1.04, 0.64, 16.63], [1.19, 6.27, 16.63], [1.22, 3.52, 16.65], [1.01, 9.15, 16.65], [0.0, 10.53, 17.45], [2.23, 4.9, 17.45], [0.0, 7.52, 17.45], [2.23, 1.89, 17.45], [3.45, 9.15, 18.25], [3.24, 3.52, 18.25], [3.27, 6.27, 18.28], [3.42, 0.64, 18.28], [1.19, 4.99, 19.0], [1.04, 10.62, 19.0], [1.01, 2.11, 19.03], [1.22, 7.74, 19.03], [0.0, 0.73, 19.83], [2.23, 6.36, 19.83], [0.0, 3.74, 19.83], [2.23, 9.36, 19.83], [3.23, 7.75, 20.63], [3.46, 2.12, 20.64], [3.43, 10.61, 20.66], [3.27, 4.99, 20.66], [1.03, 0.63, 21.39], [1.19, 6.26, 21.38], [1.22, 3.54, 21.45], [1.01, 9.17, 21.45], [4.47, 10.54, 22.21], [2.21, 4.93, 22.2], [0.04, 7.54, 22.19], [2.18, 1.89, 22.2], [3.43, 9.18, 23.03], [3.26, 3.57, 23.0], [3.28, 6.29, 22.99], [3.41, 0.7, 23.04], [1.26, 5.0, 23.86], [0.99, 10.61, 23.87], [1.08, 2.12, 23.84], [1.15, 7.73, 23.84], [4.37, 0.75, 24.6], [2.31, 6.37, 24.52], [4.34, 3.79, 24.51], [2.34, 9.37, 24.57], [2.94, 7.76, 25.51], [3.81, 2.24, 25.56], [3.35, 10.75, 25.43], [3.39, 5.14, 25.4], [1.12, 11.8, 7.12], [1.11, 17.43, 7.12], [1.74, 14.65, 6.98], [0.49, 20.28, 6.98], [0.09, 21.76, 7.93], [2.15, 16.13, 7.93], [0.17, 18.74, 8.0], [2.06, 13.11, 8.0], [3.33, 20.44, 8.77], [3.37, 14.81, 8.77], [3.2, 17.53, 8.61], [3.49, 11.9, 8.61], [1.21, 16.21, 9.51], [1.02, 21.84, 9.51], [1.02, 13.34, 9.54], [1.21, 18.97, 9.54], [4.44, 11.97, 10.29], [2.25, 17.6, 10.29], [4.42, 15.02, 10.34], [2.28, 20.64, 10.34], [3.24, 18.98, 11.1], [3.46, 13.35, 11.1], [3.42, 21.91, 11.15], [3.28, 16.28, 11.15], [1.04, 11.91, 11.87], [1.19, 17.54, 11.87], [1.25, 14.77, 11.9], [0.98, 20.4, 11.9], [0.0, 21.79, 12.7], [2.23, 16.16, 12.7], [0.0, 18.78, 12.7], [2.23, 13.15, 12.7], [3.45, 20.41, 13.5], [3.24, 14.78, 13.5], [3.27, 17.53, 13.53], [3.42, 11.9, 13.53], [1.19, 16.25, 14.25], [1.04, 21.88, 14.25], [1.01, 13.37, 14.28], [1.22, 19.0, 14.28], [0.0, 11.99, 15.08], [2.23, 17.62, 15.08], [0.0, 14.99, 15.08], [2.23, 20.62, 15.08], [3.24, 19.0, 15.88], [3.45, 13.37, 15.88], [3.42, 21.88, 15.9], [3.27, 16.25, 15.9], [1.04, 11.9, 16.63], [1.19, 17.53, 16.63], [1.22, 14.78, 16.65], [1.01, 20.41, 16.65], [0.0, 21.79, 17.45], [2.23, 16.16, 17.45], [0.0, 18.78, 17.45], [2.23, 13.15, 17.45], [3.45, 20.41, 18.25], [3.24, 14.78, 18.25], [3.27, 17.53, 18.28], [3.42, 11.9, 18.28], [1.19, 16.25, 19.0], [1.04, 21.88, 19.0], [1.01, 13.37, 19.03], [1.22, 19.0, 19.03], [0.0, 11.99, 19.83], [2.23, 17.62, 19.83], [0.0, 14.99, 19.83], [2.23, 20.62, 19.83], [3.24, 18.99, 20.64], [3.47, 13.37, 20.63], [3.42, 21.88, 20.67], [3.27, 16.23, 20.67], [1.04, 11.88, 21.38], [1.21, 17.52, 21.41], [1.22, 14.8, 21.47], [1.04, 20.42, 21.44], [4.47, 21.81, 22.22], [2.22, 16.19, 22.25], [0.02, 18.79, 22.21], [2.2, 13.16, 22.17], [3.5, 20.42, 22.99], [3.27, 14.8, 23.01], [3.3, 17.52, 23.06], [3.43, 11.92, 22.99], [1.28, 16.22, 23.97], [0.96, 21.94, 23.85], [1.1, 13.35, 23.82], [1.15, 18.94, 23.86], [4.42, 12.0, 24.49], [2.37, 17.62, 24.63], [4.35, 14.95, 24.54], [2.25, 20.62, 24.47], [3.06, 19.09, 25.42], [3.76, 13.35, 25.49], [3.37, 21.92, 25.37], [3.38, 16.26, 25.54], [1.15, 18.25, 37.16], [3.39, 20.5, 37.61], [3.38, 20.5, 34.25], [1.15, 18.25, 34.07], [1.17, 18.35, 31.02], [3.4, 20.62, 30.89], [3.41, 20.55, 27.35], [1.14, 18.35, 27.87], [1.15, 13.75, 37.16], [3.39, 16.0, 37.61], [3.38, 16.0, 34.25], [1.15, 13.74, 34.07], [1.16, 13.93, 31.0], [3.39, 16.13, 31.09], [3.39, 16.18, 27.96], [1.18, 14.0, 27.84], [1.15, 9.24, 37.16], [3.39, 11.49, 37.61], [3.38, 11.49, 34.25], [1.15, 9.24, 34.07], [1.16, 9.37, 30.97], [3.39, 11.63, 30.88], [3.35, 11.82, 27.53], [1.12, 9.39, 27.7], [1.15, 4.74, 37.16], [3.39, 6.99, 37.61], [3.38, 6.99, 34.25], [1.15, 4.74, 34.07], [1.16, 4.86, 30.96], [3.39, 7.12, 30.92], [3.42, 6.97, 27.66], [1.19, 4.73, 27.75], [1.15, 0.24, 37.16], [3.39, 2.49, 37.61], [3.38, 2.49, 34.25], [1.15, 0.23, 34.07], [1.17, 0.37, 31.0], [3.4, 2.61, 31.06], [3.42, 2.49, 27.91], [1.19, 0.28, 27.84]], "largest_force_eV_per_A": 0.073}, "notes_on_the_results": {"warnings": ["The Fermi level has reached r²SCAN's own conduction band, whose carriers hold it back, so the barriers are less sure. The edges are read just behind the relaxed atoms."]}, "run_times": ["structure search with the learned potential PET-MAD and D3 (232 atoms): 778 s on 16 vCPUs (AMD EPYC).", "r²SCAN+rVV10 potentials and edges of a bulk crystal in our DFT code (24 atoms): 7 s on 16 vCPUs (AMD EPYC).", "HSE06 band edges of a bulk crystal in our DFT code (24 atoms): 12 s on 60 vCPUs (AMD EPYC).", "r²SCAN+rVV10 relaxation of a slab in our DFT code, 3 runs (40 to 232 atoms): 44 to 1,313 s each on 16 vCPUs (Intel Xeon).", "r²SCAN+rVV10 single point of a slab in our DFT code (232 atoms): 323 s on 60 vCPUs (AMD EPYC).", "r²SCAN+rVV10 single point of a slab in our DFT code, 2 runs (40 to 192 atoms): 31 to 500 s each on 16 vCPUs (Intel Xeon)."]}